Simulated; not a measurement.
{"series": "Reactions of ZnCl2 in the gas: abstraction at Zn–Cl", "what_changes": "the other molecule", "about": "These values are gathered from the members' own records, and the series may have further members that aren't given here. A pair of members is compared in the methods that have both. The methods disagree on it if two put it in opposite orders, each by more than any stated margin, and it's otherwise too close to tell if one is within that margin. Signs are counted likewise. A percentage is null where the mean size is within the margin. Agreement between methods doesn't show that they're right.", "quantities": [{"quantity": "the reaction's enthalpy at 298 K, in kJ/mol", "methods_and_checks": ["Single points in def2-TZVPD in PySCF, on ωB97X-D3(BJ) structures (or in a few cases ωB97X-V's) that the learned potential OrbMol-v2 proposed, with harmonic thermal terms. Each is one reaction of free molecules in the gas, which was listed by rule, and the pair may react faster in another way. Against measurements on small molecules, ωB97M-V missed three of our five marks. Its reaction enthalpies are off by 7 kJ/mol on average (8%) in 27 cases with no transition metal, which passed, and by 20 (24%) in 14 with one, which missed. Its 16 rates of abstraction are off threefold on average, which passed. Its 12 other rates are off twentyfold, and their changes between like cases by 106%, which missed. The worst are its only two of transition metals: Ti(NMe2)4 with NH3 is ten million times too slow, for no known reason, and Fe(CO)4 with H2, which changes spin, 20,000 times too fast. Its 20 activation energies are off by 7 kJ/mol (42%), which missed. In that order CCSD(T), which lacks that Ti case, is off by 6%, 16%, elevenfold, eightfold and 21%. Four more cases have no calculated rate. Nearly all the rates are of silanes and germanes, and none is of Mo, W, Ru, Rh or Ir, nor of an exchange between centres, a silylation, an addition to an oxo or a transfer of O."], "members": [{"member": "ZnCl2 + CH3 → ZnCl + CH3Cl", "ωB97M-V": 73.1, "PW6B95-D3(BJ)": 66.3, "PBE0-D3(BJ)": 67.9, "r²SCAN-D4": 86.5}, {"member": "ZnCl2 + H → ZnCl + HCl", "ωB97M-V": -3.2, "PW6B95-D3(BJ)": -7.7, "PBE0-D3(BJ)": -4.1, "r²SCAN-D4": -4.6}, {"member": "ZnCl2 + SiCl3 → ZnCl + SiCl4", "ωB97M-V": -36.2, "PW6B95-D3(BJ)": -29.0, "PBE0-D3(BJ)": -27.7, "r²SCAN-D4": -21.7}, {"member": "ZnCl2 + SiH3 → ZnCl + SiH3Cl", "ωB97M-V": -33.6, "PW6B95-D3(BJ)": -33.6, "PBE0-D3(BJ)": -28.3, "r²SCAN-D4": -21.9}], "agreement": {"margin": 4.0, "all methods": {"on_each_member's_sign": {"agree": 3, "disagree": 0, "too_close_to_tell": 1}, "on_each_pair's_order": {"agree": 5, "disagree": 0, "too_close_to_tell": 1}}, "PW6B95-D3(BJ) against ωB97M-V": {"on_each_member's_sign": {"agree": 3, "disagree": 0, "too_close_to_tell": 1}, "on_each_pair's_order": {"agree": 5, "disagree": 0, "too_close_to_tell": 1}, "mean_difference": -1.02, "mean_absolute_difference_as_percent_of_the_mean_size": 12.7, "mean_absolute_difference_in_changes_between_members_as_percent_of_their_mean_size": 13.0}, "PBE0-D3(BJ) against ωB97M-V": {"on_each_member's_sign": {"agree": 3, "disagree": 0, "too_close_to_tell": 1}, "on_each_pair's_order": {"agree": 5, "disagree": 0, "too_close_to_tell": 1}, "mean_difference": 1.93, "mean_absolute_difference_as_percent_of_the_mean_size": 13.6, "mean_absolute_difference_in_changes_between_members_as_percent_of_their_mean_size": 13.2}, "r²SCAN-D4 against ωB97M-V": {"on_each_member's_sign": {"agree": 3, "disagree": 0, "too_close_to_tell": 1}, "on_each_pair's_order": {"agree": 5, "disagree": 0, "too_close_to_tell": 1}, "mean_difference": 9.55, "mean_absolute_difference_as_percent_of_the_mean_size": 28.1, "mean_absolute_difference_in_changes_between_members_as_percent_of_their_mean_size": 13.8}}}, {"quantity": "the enthalpy of the fastest path's highest saddle over the free reactants at 298 K, in kJ/mol", "methods_and_checks": ["Single points in def2-TZVPD in PySCF, on ωB97X-D3(BJ) structures (or in a few cases ωB97X-V's) that the learned potential OrbMol-v2 proposed, with harmonic thermal terms. Each is one reaction of free molecules in the gas, which was listed by rule, and the pair may react faster in another way. Against measurements on small molecules, ωB97M-V missed three of our five marks. Its reaction enthalpies are off by 7 kJ/mol on average (8%) in 27 cases with no transition metal, which passed, and by 20 (24%) in 14 with one, which missed. Its 16 rates of abstraction are off threefold on average, which passed. Its 12 other rates are off twentyfold, and their changes between like cases by 106%, which missed. The worst are its only two of transition metals: Ti(NMe2)4 with NH3 is ten million times too slow, for no known reason, and Fe(CO)4 with H2, which changes spin, 20,000 times too fast. Its 20 activation energies are off by 7 kJ/mol (42%), which missed. In that order CCSD(T), which lacks that Ti case, is off by 6%, 16%, elevenfold, eightfold and 21%. Four more cases have no calculated rate. Nearly all the rates are of silanes and germanes, and none is of Mo, W, Ru, Rh or Ir, nor of an exchange between centres, a silylation, an addition to an oxo or a transfer of O."], "members": [{"member": "ZnCl2 + CH3 → ZnCl + CH3Cl", "ωB97M-V": 100.7, "PW6B95-D3(BJ)": 79.2, "PBE0-D3(BJ)": 78.9, "r²SCAN-D4": 83.5}, {"member": "ZnCl2 + H → ZnCl + HCl", "ωB97M-V": 27.9, "PW6B95-D3(BJ)": 18.8, "PBE0-D3(BJ)": 16.1, "r²SCAN-D4": 5.2}, {"member": "ZnCl2 + SiCl3 → ZnCl + SiCl4", "ωB97M-V": 13.8, "PW6B95-D3(BJ)": 7.5, "PBE0-D3(BJ)": 5.6, "r²SCAN-D4": 6.7}, {"member": "ZnCl2 + SiH3 → ZnCl + SiH3Cl", "ωB97M-V": 5.5, "PW6B95-D3(BJ)": -3.4, "PBE0-D3(BJ)": -3.0, "r²SCAN-D4": -3.0}], "agreement": {"margin": 4.0, "all methods": {"on_each_member's_sign": {"agree": 3, "disagree": 0, "too_close_to_tell": 1}, "on_each_pair's_order": {"agree": 5, "disagree": 0, "too_close_to_tell": 1}}, "PW6B95-D3(BJ) against ωB97M-V": {"on_each_member's_sign": {"agree": 3, "disagree": 0, "too_close_to_tell": 1}, "on_each_pair's_order": {"agree": 6, "disagree": 0}, "mean_difference": -11.4, "mean_absolute_difference_as_percent_of_the_mean_size": 31.0, "mean_absolute_difference_in_changes_between_members_as_percent_of_their_mean_size": 15.3}, "PBE0-D3(BJ) against ωB97M-V": {"on_each_member's_sign": {"agree": 3, "disagree": 0, "too_close_to_tell": 1}, "on_each_pair's_order": {"agree": 6, "disagree": 0}, "mean_difference": -12.6, "mean_absolute_difference_as_percent_of_the_mean_size": 34.0, "mean_absolute_difference_in_changes_between_members_as_percent_of_their_mean_size": 14.7}, "r²SCAN-D4 against ωB97M-V": {"on_each_member's_sign": {"agree": 3, "disagree": 0, "too_close_to_tell": 1}, "on_each_pair's_order": {"agree": 5, "disagree": 0, "too_close_to_tell": 1}, "mean_difference": -13.9, "mean_absolute_difference_as_percent_of_the_mean_size": 37.5, "mean_absolute_difference_in_changes_between_members_as_percent_of_their_mean_size": 18.5}}}]}